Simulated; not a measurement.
{"formula": "Sr2LuPaO6", "space_group": "P2_1/c", "property": "orbital make-up of the electronic states", "method": {"name": "r²SCAN, with Löwdin's projections of the states", "program": "our DFT code", "known_error": "In our tests on 61 crystals, our DFT code and VASP agreed within 0.05 eV on a centre and 1 point on a share nine times in ten, but another choice of orbitals often changes a share by 10 to 60% of itself, and typically moves a centre by 0.1 eV, or by 0.3 for an early metal's d and 0.7 for a metal's p."}, "notes": ["Our DFT code projects the states on free atoms' orbitals, made orthogonal by Löwdin's method, and our own script averages over energy, so counts and shares are approximate.", "A shell's centre is the mean energy of the middle 80% of its filled states, over all its element's atoms, and its marks are the means around their 10% and 90% points. Its count includes its share of the bonds, so a formally empty shell has one too.", "What a shell has below the lowest energy that is counted, as in the 2s bands of N, O and F, is left out, so its count can be short.", "Energies are from the valence-band top, and states are counted down to −12 eV. A shell may have gaps between its marks, so its centre is a mean and needn't be a level. Weight in a distant band can pull a mark far out, and the centre too.", "In reality the 5f states of Pa are much changed by spin–orbit coupling and by correlation, which are left out, so their figures are only a rough guide.", "The shares of the highest filled and the lowest empty state are means over any states that are degenerate with them. Those within 0.3 eV can differ, since a flatter band nearby can outweigh that state.", "The rest of the states lies in shells that aren't named, such as most elements' outer s, or in no orbital, as between the atoms. Most metals' empty p shells aren't projected on, so their neighbours' counts and shares take in part of that weight.", "The empty d shell of Sr is projected on for the shares, and not for the counts.", "The d shells of Sr, Lu and Pa are wide enough to take in part of the neighbours' states, so their weight in the filled states can be too high.", "r²SCAN puts Lu's filled 4f levels too high, so their centre is too shallow, and their share of the highest filled states can be too high.", "These states are calculated without spin–orbit coupling, which would split Lu 4f.", "The remaining notes are on the crystal's structure and ground state.", "Few compounds of Pa have been made, so a missing competing phase is likelier than usual.", "Where empty 5f levels set the gap, that in r²SCAN can be far narrower than a hybrid functional's, and we haven't tested it against measurement.", "With spin–orbit coupling a gap in r²SCAN is usually too narrow, so it needn't be nearer the real one than the gap without."], "structure": {"cell": {"a": 5.94, "b": 6.063, "c": 10.352, "beta": 125.18}, "sites": [["Sr", "4e", 0.261, 0.0433, 0.7495], ["Lu", "2a", 0, 0, 0], ["Pa", "2d", 0.5, 0, 0.5], ["O", "4e", 0.1542, 0.0358, 0.2523], ["O", "4e", 0.257, 0.7022, 0.0509], ["O", "4e", 0.3516, 0.208, 0.0536]], "relaxed_in": "r²SCAN", "starting_structure": "a guess, made by putting other elements into a known structure and scaling its cell"}, "values": {"filled_shells": {"Lu 5d": {"electrons_per_atom": 1.2, "centre_eV": -2.38, "lower_mark_eV": -3.3, "upper_mark_eV": -1.2}, "Lu 4f": {"electrons_per_atom": 14.0, "centre_eV": -1.53, "lower_mark_eV": -2.0, "upper_mark_eV": -0.9}, "Pa 6d": {"electrons_per_atom": 1.7, "centre_eV": -2.85, "lower_mark_eV": -3.4, "upper_mark_eV": -1.7}, "Pa 5f": {"electrons_per_atom": 1.5, "centre_eV": -1.59, "lower_mark_eV": -2.5, "upper_mark_eV": -0.5}, "O 2p": {"electrons_per_atom": 4.9, "centre_eV": -1.79, "lower_mark_eV": -3.1, "upper_mark_eV": -0.5}}, "shares_within_0.3_eV_of_the_valence_band_top_percent": {"O 2p": 73, "Lu 4f": 13, "Pa 5f": 5, "Sr 4d": 1, "the rest": 6}, "shares_within_0.3_eV_of_the_conduction_band_bottom_percent": {"Pa 5f": 97, "Sr 4d": 2, "the rest": 1}, "shares_of_the_highest_filled_state_percent": {"O 2p": 73, "Lu 4f": 13, "Pa 5f": 6, "the rest": 8}, "shares_of_the_lowest_empty_state_percent": {"Pa 5f": 95, "Sr 4d": 4, "Lu 5d": 1, "the rest": 1}}, "ground_state": {"method": "r²SCAN", "program": "our DFT code", "energy_above_hull_meV_per_atom": 0, "magnetic_order": "none"}, "run_times": {"this_property": ["Our DFT code, r²SCAN single point with density of states, 2 runs (20 atoms, 60 k-points, 630-point k-mesh for the density of states): 66 to 74 s each on 16 vCPUs (Intel Xeon).", "Of these, the runs added for the analysis of the shells (methods run: r²SCAN) used 18 vCPU-minutes.", "Of these, the runs added for the analysis of the band edges (methods run: r²SCAN) used 20 vCPU-minutes.", "A calculation may also rest on runs that weren't added for it."]}}